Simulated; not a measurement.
{"reaction": "TiCl4 + HN(CH3)2 → Ti(N(CH3)2)Cl3 + HCl", "what": "Protolysis in the gas: the N(CH3)2 of HN(CH3)2 takes the place of Cl on Ti, and that leaves with its H.", "about": "One reaction of two uncharged molecules in the gas. The first is a precursor for atomic layer or chemical vapour deposition, a fragment of one or the product of its earlier exchanges, and the other a co-reactant, etchant, by-product or radical that it may meet. Such reactions run where doses overlap, and are only analogues of those on a surface. The reaction was listed by rule, so the same pair may react faster in another way, and its molecules may never have been made. Each is taken as a monomer, though some, such as BH3 and many of Al's, dimerise. Formulas show which atoms are joined, and no multiple bonds.", "method": {"program": "PySCF 2.15.1, in Gaussian basis sets with density fitting. Elements beyond Kr have scalar-relativistic core potentials, and lighter ones no relativity.", "search": "The learned potential OrbMol-v2 searched each molecule's shapes, conformers and spins. It sought the path from random guesses with the bonds half made, and by drawing the free molecules together, and followed each saddle down on both sides. Isomers of one complex are taken to interconvert freely.", "structures": "The lowest few forms of each molecule and the lowest path's saddles were relaxed in ωB97X-D3(BJ), in def2-TZVP with def2-SVP on C and H. So were that path's intermediates, and the reactants' complex and the deepest one where the potential binds them by over 34 kJ/mol, in one whole spin. That functional also gave the harmonic vibrations (by finite differences), the dipoles, the Mayer bond orders and the Hirshfeld charges, whose free atoms are spherical, spin-restricted Hartree–Fock ones.", "energies": "Single points on those structures in def2-TZVPD, with no counterpoise correction. ωB97M-V is the main method, and each molecule has the spin that is lowest in it. Open shells are unrestricted, and so is a singlet saddle, pair's complex or molecule with a partly filled d shell, where ωB97X-D3(BJ) finds that lower. Those states were tested for stability only in that functional, from which the others start. The d⁰ molecules of Cr, Ru and Os were tested too, unless a doubt says otherwise, but are taken as open shells only where all four functionals prefer that by 8 kJ/mol or more, since exact exchange favours it. Other singlet molecules are restricted and untested. r²SCAN has no exact exchange, and usually puts barriers too low. Spin–orbit coupling is left out, but for the levels of free O, OH and halogen atoms, which are from separate first-order PBE0 runs in our DFT code.", "CCSD(T)": "On restricted Hartree–Fock orbitals with a frozen core, in def2-TZVPP, plus MP2's change on going to def2-QZVPP. It isn't extrapolated to a complete basis. Transition metals' outer s and p shells, and the d shells of Ga to Br and In to I, are correlated in these valence bases with no counterpoise correction, which overbinds their saddles and complexes (by up to 26 kJ/mol, or 39%, in a few tests in MP2).", "thermal_terms": "Ideal gases at 1 bar, of rigid rotors with unscaled harmonic vibrations, each in one conformer. The entropy of modes under about 100 cm⁻¹ is damped by Grimme's formula. All the methods share these terms.", "rates": "Transition-state theory from the free reactants over each saddle, with Eckart's tunnelling. That is in series with their meeting, as hard spheres 5 Å across, and with the products' parting, by detailed balance with such a meeting (or for a single product, with its falling apart at kT/h). They're forward rates, in the limit of high pressure, with any complex in a steady state. An error of 10 kJ/mol changes one eightfold at 300 °C. The shared entropies' error can be tenfold too, and isn't in the spread."}, "known_errors": ["Against measurements on small molecules, ωB97M-V missed three of our five marks. Its reaction enthalpies are off by 7 kJ/mol on average (8%) in 27 cases with no transition metal, which passed, and by 20 (24%) in 14 with one, which missed. Its 16 rates of abstraction are off threefold on average, which passed. Its 12 other rates are off twentyfold, and their changes between like cases by 106%, which missed. The worst are its only two of transition metals: Ti(NMe2)4 with NH3 is ten million times too slow, for no known reason, and Fe(CO)4 with H2, which changes spin, 20,000 times too fast. Its 20 activation energies are off by 7 kJ/mol (42%), which missed. In that order CCSD(T), which lacks that Ti case, is off by 6%, 16%, elevenfold, eightfold and 21%. Four more cases have no calculated rate. Nearly all the rates are of silanes and germanes, and none is of Mo, W, Ru, Rh or Ir, nor of an exchange between centres, a silylation, an addition to an oxo or a transfer of O.", "In 47 random cases with a rate, most of them small, a separate search from other random starts gave one over ten times higher in 1 (2%), by 300,000 times, and over ten times lower in 2.", "DFT refines only the potential's lowest saddle for a stage, unless that fails. "], "molecules": {"TiCl4": {"spin": "singlet", "reacting_bonds": ["Ti–Cl 2.16 Å, order 1.20"], "dipole_D": 0.0, "symmetry_number": 12}, "HN(CH3)2": {"spin": "singlet", "reacting_bonds": ["H–N 1.01 Å, order 0.98"], "dipole_D": 1.07, "symmetry_number": 1}, "Ti(N(CH3)2)Cl3": {"spin": "singlet", "reacting_bonds": ["Ti–N 1.81 Å, order 1.24"], "dipole_D": 4.41, "symmetry_number": 1}, "HCl": {"spin": "singlet", "reacting_bonds": ["H–Cl 1.28 Å, order 0.99"], "dipole_D": 1.26, "symmetry_number": 1}}, "reaction_enthalpy_at_298_K_kJ_mol": {"ωB97M-V": 24.0, "PW6B95-D3(BJ)": 28.7, "PBE0-D3(BJ)": 27.4, "r²SCAN-D4": 31.0, "CCSD(T)": 18.0, "range": "13.0 kJ/mol, 50% of their mean size", "signs": "agree"}, "of_which_zero_point_kJ_mol": -13.3, "reaction_entropy_at_298_K_J_mol_K": -3.0, "ωB97M-V_reaction_free_energy_at_1_bar_kJ_mol": {"100 °C": 25.5, "200 °C": 26.2, "300 °C": 26.8, "400 °C": 27.3}, "paths": [{"whole_spin": "singlet", "tries": 128, "path": "The lowest found. A lower one may exist.", "stages": [{"saddle_between": "the reactants' complex and the products' complex, by descents on the potential, whose saddle is like this one", "imaginary_mode_cm-1": "566i", "enthalpy_over_the_free_reactants_at_298_K_kJ_mol": {"ωB97M-V": 46.2, "PW6B95-D3(BJ)": 48.1, "PBE0-D3(BJ)": 35.2, "r²SCAN-D4": 33.3, "CCSD(T)": 44.7, "range": "14.8 kJ/mol, 36% of their mean size", "signs": "agree"}, "of_which_zero_point_kJ_mol": -12.4, "entropy_at_298_K_J_mol_K": -152.1, "parting": ["Ti–Cl 2.98 Å, order 0.32", "H–N 1.46 Å, order 0.21"], "forming": ["Ti–N 1.91 Å, order 0.95", "H–Cl 1.43 Å, order 0.70"], "charge_on_the_first_reactants_atoms_e": -0.19, "structure_Å": "Ti 0.00 0.00 0.00; Cl -1.92 -0.61 0.82; Cl -0.91 -1.43 -2.45; Cl 0.69 1.52 1.41; Cl 1.63 -1.44 -0.01; C 1.18 1.60 -2.09; H 1.04 1.90 -3.14; H 1.55 2.47 -1.52; H 1.92 0.80 -2.06; N -0.10 1.13 -1.54; H -0.54 -0.06 -2.24; C -1.16 2.14 -1.55; H -2.09 1.71 -1.14; H -0.87 3.02 -0.96; H -1.36 2.46 -2.59"}], "lowest_complexes_found": [{"what": "the reactants' complex", "enthalpy_over_the_free_reactants_at_298_K_kJ_mol": {"ωB97M-V": -81.3, "PW6B95-D3(BJ)": -78.9, "PBE0-D3(BJ)": -80.0, "r²SCAN-D4": -77.1, "range": "4.2 kJ/mol, 5% of their mean size", "signs": "agree"}, "entropy_at_298_K_J_mol_K": -165.2, "parting": ["Ti–Cl 2.20 Å, order 1.10", "H–N 1.02 Å, order 0.94"], "forming": ["Ti–N 2.30 Å, order 0.42", "H–Cl 2.91 Å, order 0.00"], "charge_on_the_first_reactants_atoms_e": -0.22}]}], "rates": {"°C": [100, 200, 300, 400], "log10_rate_constant_cm3_per_molecule_and_s": {"ωB97M-V": [-20.8, -19.4, -18.4, -17.7], "PW6B95-D3(BJ)": [-21.1, -19.6, -18.6, -17.9], "PBE0-D3(BJ)": [-19.3, -18.2, -17.4, -16.9], "r²SCAN-D4": [-19.0, -18.0, -17.3, -16.7], "CCSD(T)": [-20.6, -19.2, -18.3, -17.6], "range": [2.1, 1.6, 1.3, 1.2]}, "ωB97M-V_log10_chance_per_collision": [-11.4, -10.0, -9.1, -8.4], "ωB97M-V_limited_at_300_°C_by": "a saddle", "ωB97M-V_tunnelling_factor_at_the_highest_saddle": [1.2, 1.1, 1.1, 1.1]}, "run_times": ["search over shapes, conformers and spins, with the learned potential OrbMol-v2, 4 runs (2 to 13 atoms): 10 to 34 s each on 4 vCPUs (AMD EPYC, Intel Xeon).", "ωB97X-D3(BJ) relaxations and vibrations, and single points in four functionals, in PySCF, 2 runs (5 to 13 atoms): 186 to 656 s each on 8 vCPUs (AMD EPYC).", "ωB97X-D3(BJ) relaxations and vibrations, and single points in four functionals, in PySCF, 2 runs (2 to 10 atoms): 8 to 95 s each on 4 vCPUs (AMD EPYC).", "search for a reaction's path, with the learned potential OrbMol-v2, 2 runs (15 atoms): 329 to 413 s each on 16 vCPUs (AMD EPYC).", "ωB97X-D3(BJ) saddle search and vibrations, and single points in four functionals, in PySCF (15 atoms): 1,330 s on 8 vCPUs (AMD EPYC).", "ωB97X-D3(BJ) relaxation of a complex, its vibrations, and single points in four functionals, in PySCF (15 atoms): 1,451 s on 8 vCPUs (AMD EPYC).", "CCSD(T) in a triple-zeta basis, and MP2 in that and a quadruple-zeta one, in PySCF (15 atoms): 3,463 s on 32 vCPUs (AMD EPYC).", "CCSD(T) in a triple-zeta basis, and MP2 in that and a quadruple-zeta one, in PySCF (5 atoms): 423 s on 8 vCPUs (AMD EPYC).", "CCSD(T) in a triple-zeta basis, and MP2 in that and a quadruple-zeta one, in PySCF, 2 runs (2 to 10 atoms): 4 to 91 s each on 4 vCPUs (AMD EPYC).", "CCSD(T) in a triple-zeta basis, and MP2 in that and a quadruple-zeta one, in PySCF (13 atoms): 3,004 s on 16 vCPUs (AMD EPYC)."]}